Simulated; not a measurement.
{"material": "C2/c Nb₂O₅(111) on R-3m YOF(0001)", "family": "junctions of semiconductors and insulators", "design": {"substrate": "YOF", "film": "Nb2O5", "fit": 1}, "method": "One abrupt interface between two stoichiometric slabs in vacuum, at 0 K, with the film strained to the substrate. Indices are on the axes of each space group's standard setting. Each crystal was relaxed beforehand in r²SCAN+rVV10 in VASP. The learned potential PET-MAD ranked its faces and endings, and with D3 chose the arrangement, and but for magnetic metals and some other magnets set the film's thinning and inner displacements and each slab's far face, which DFT holds as they are. r²SCAN+rVV10 in our DFT code (PAW, 480 eV, dipole correction) relaxed up to 6 Å on each side of the interface, and the same atoms of each slab alone, for up to three pairs of endings. The values are those of the pair with the highest work of separation less the cost of its two cuts, which is the potential's less what the bare slabs gain in DFT. Band edges are those of the unstrained bulk crystals in HSE06, plus any spin–orbit shift from r²SCAN in VASP, lined up by the atoms' potentials in each slab's middle, and followed to the interface along any field there.", "check_against_measurements": {"summary": "The valence offsets were compared with published measurements on 103 pairs, whatever face was measured, and the conduction offsets on 40, many of them derived from measured gaps. They were 0.91 and 0.93 eV off (root mean square). Half of the valence offsets were within 0.38 eV, but 19 missed by over 1 eV, and the worst by 3.9 eV. Sorted afterwards, those with a face that is said to be made neutral by a partly filled plane, or with a warning of a field, did no better than predicting no change, and those with a gap of over 6 eV were about 1.2 eV off. The work and the dipole are unchecked. About a fifth of the library was added after this comparison: most of its magnets, ordered alloys and semimetals, every crystal of over 24 atoms, and those with Pr, Nd or a noble gas.", "properties": {"valence offset": {"bar": "missed, with a mean error in a change of 0.92 eV, against a bar of 0.35 and 1.76 for predicting no change", "least_change_taken_as_resolved": "0.95 eV"}, "conduction offset": {"bar": "missed, with a mean error in a change of 0.70 eV, against a bar of 0.35 and 1.42 for predicting no change", "least_change_taken_as_resolved": "0.95 eV"}}}, "known_limit": "Our DFT code often warns that a k-mesh, which is shifted off Γ, lacks the crystal's symmetry. For 107 bulk crystals with that warning, the HSE06 gaps were within 0.1 eV of VASP's. Its effect on the slabs is untested.", "warnings": ["Nothing tests how far the two crystals would react in time, or whether this interface could be grown. Other faces, endings or oxygen contents can give very different values."], "caution": "Some of these results are doubtful; see the notes after them.", "substrate": {"formula": "YOF", "space_group": "R-3m", "lattice_lengths_A": [3.786, 3.786, 18.832], "face": "(0001)", "cells_in_the_ending": 1, "outer_planes_before_relaxing": "F, Y at 1.0 Å, O at 1.6 Å", "on_the_relaxed_bare_face": "each element's outermost atom lies at a depth of 0.0 Å for F, 1.1 Å for Y and 1.6 Å for O", "hse06_gap_eV": 6.66, "r2scan_rvv10_gap_without_spin_orbit_coupling_eV": 5.47, "spin_orbit_coupling_included": true, "bare_ionisation_energy_eV": 7.54, "bare_electron_affinity_eV": 0.88}, "film": {"formula": "Nb2O5", "space_group": "C2/c", "lattice_lengths_A": [12.77, 4.868, 5.545], "face": "(111)", "cells_in_the_ending": 1, "outer_planes_before_relaxing": "O₂, O₂ at 0.7 Å, Nb₂ at 0.9 Å, O₂ at 1.3 Å", "on_the_relaxed_bare_face": "each element's outermost atom lies at a depth of 0.0 Å for O and 1.0 Å for Nb", "note": "The lattice lengths are the unstrained crystal's, and the bare levels the strained film's.", "hse06_gap_eV": 4.11, "r2scan_rvv10_gap_without_spin_orbit_coupling_eV": 3.09, "spin_orbit_coupling_included": true, "bare_ionisation_energy_eV": 8.56, "bare_electron_affinity_eV": 4.45}, "fit": "1 cell of Nb₂O₅(111) on 4 of YOF(0001), with [1-10] along [10-10], in 49.7 Å² and 156 atoms; the film is strained by +3.6% and −4.8% in the plane and +0.6% along its normal", "values": {"valence_offset_eV": -0.5, "conduction_offset_eV": -3.05, "work_of_separation_J_per_m2": 0.96, "shortest_distance_across_A": 2.09, "interface_dipole_eV": 0.52, "alignment": "staggered (type II), with the lower conduction edge in Nb₂O₅ and the higher valence edge in YOF"}, "standard_errors": {}, "definitions": {"valence_offset_eV": "The film's valence edge less the substrate's.", "conduction_offset_eV": "The film's conduction edge less the substrate's.", "work_of_separation_J_per_m2": "The energy to part the interface into two relaxed slabs, with the film still strained.", "shortest_distance_across_A": "The shortest distance between an atom of the substrate and one of the film.", "interface_dipole_eV": "How far joining raises the film's levels against the substrate's, from where a common vacuum level puts them."}, "search": ["the learned potential PET-MAD, with D3's dispersion, relaxed 32 placings, and has a work of separation of 1.01 J/m² for this one", "YOF ends, before relaxing and in one cell of its face, in F, Y at 1.0 Å, O at 1.6 Å", "Nb₂O₅ ends, before relaxing and in one cell of its face, in O₂, O₂ at 0.7 Å, Nb₂ at 0.9 Å, O₂ at 1.3 Å"], "other_endings": [], "bonding": "shortest distance across 2.09 Å (Nb–F, the film's atom first); contacts within 1.17 times their covalent radii and 0.7 Å of both atoms' shortest: Nb–F 4.0 per nm² at 2.09–2.21 Å, O–Y 6.0 per nm² at 2.49–2.90 Å", "structure": {"cell_A": [[0.0, 6.558, 0.0], [-7.572, 0.0, 0.0], [0.0, 0.0, 51.84]], "symbols": "F Y O O Y F F Y O O Y F F Y O O Y F F Y O O Y F F Y O O Y F F Y O O Y F F Y O O Y F F Y O O Y F F Y O O Y F F Y O O Y F F Y O O Y F F Y O O Y F O O O O Nb Nb O O Nb Nb O O O O O O O O Nb Nb O O Nb Nb O O O O O O O O Nb Nb O O Nb Nb O O O O O O O O Nb Nb O O Nb Nb O O O O O O O O Nb Nb O O Nb Nb O O O O O O O O Nb Nb O O Nb Nb O O O O", "substrate_atoms": 72, "positions_from_the_learned_potential_A": [[-1.89, 1.1, 6.66], [-3.79, 2.19, 7.72], [-3.78, 0.0, 8.29], [-3.79, 2.19, 9.98], [-5.68, 3.28, 10.54], [-1.89, 1.09, 11.6], [-1.89, 3.28, 12.95], [-1.89, 1.09, 14.0], [-3.79, 2.19, 14.56], [-1.89, 1.09, 16.27], [-3.79, 2.19, 16.83], [-3.79, 0.0, 17.88], [-3.79, 2.17, 19.26], [-5.69, 3.27, 20.29], [-1.88, 1.1, 20.9], [-1.88, 3.3, 22.55], [-1.88, 1.15, 23.21], [-3.78, 2.23, 24.13], [-3.78, 4.38, 6.66], [-5.68, 5.46, 7.72], [-5.68, 3.28, 8.29], [-5.68, 5.47, 9.98], [-0.0, 0.0, 10.54], [-3.79, 4.37, 11.6], [-3.79, 6.56, 12.95], [-3.79, 4.37, 14.0], [-5.68, 5.46, 14.56], [-3.79, 4.37, 16.27], [-5.68, 5.46, 16.83], [-5.68, 3.28, 17.88], [-5.68, 5.47, 19.26], [-0.0, 6.55, 20.35], [-3.79, 4.36, 20.84], [-3.78, 0.01, 22.58], [-3.81, 4.32, 23.05], [-5.57, 5.34, 24.14], [-5.68, 1.1, 6.66], [-7.57, 2.19, 7.72], [-7.57, 0.0, 8.29], [-7.57, 2.19, 9.98], [-1.89, 3.28, 10.54], [-5.68, 1.09, 11.6], [-5.68, 3.28, 12.95], [-5.68, 1.09, 14.0], [-7.57, 2.19, 14.56], [-5.68, 1.09, 16.27], [-7.57, 2.19, 16.83], [-7.57, 0.0, 17.88], [-7.57, 2.18, 19.25], [-1.88, 3.27, 20.3], [-5.69, 1.08, 20.9], [-5.69, 3.27, 22.52], [-5.68, 1.12, 23.2], [-7.54, 2.25, 24.11], [-7.57, 4.38, 6.66], [-1.89, 5.46, 7.72], [-1.89, 3.28, 8.29], [-1.89, 5.47, 9.98], [-3.79, 0.0, 10.54], [-7.57, 4.37, 11.6], [-0.0, 6.56, 12.95], [-7.57, 4.37, 14.0], [-1.89, 5.46, 14.56], [-0.0, 4.37, 16.27], [-1.89, 5.46, 16.83], [-1.89, 3.28, 17.88], [-1.89, 5.48, 19.27], [-3.78, 0.01, 20.34], [-0.0, 4.37, 20.86], [-0.01, 6.54, 22.64], [-7.56, 4.34, 23.14], [-2.1, 5.38, 24.2], [-6.72, 2.64, 45.18], [-5.49, 0.41, 44.59], [-1.3, 0.84, 44.33], [-1.11, 4.49, 44.2], [-0.65, 2.62, 44.15], [-4.96, 2.4, 44.16], [-3.37, 2.68, 44.84], [-3.36, 5.76, 43.37], [-1.6, 5.95, 43.11], [-5.33, 6.0, 43.05], [-5.44, 4.17, 43.42], [-4.63, 1.46, 42.56], [-0.0, 2.46, 42.48], [-7.09, 6.44, 42.25], [-2.03, 0.85, 41.58], [-1.46, 4.82, 41.43], [-4.49, 5.97, 41.02], [-3.77, 3.22, 40.7], [-3.67, 1.33, 40.72], [-7.51, 1.24, 40.72], [-5.83, 1.53, 40.26], [-6.52, 4.28, 40.16], [-4.81, 4.51, 39.73], [-1.04, 4.49, 39.7], [-0.94, 2.61, 39.78], [-0.28, 6.4, 39.41], [-3.26, 0.97, 38.99], [-2.71, 4.98, 38.85], [-5.23, 5.87, 38.23], [-4.69, 3.32, 38.09], [-0.09, 4.45, 37.67], [-7.0, 1.66, 37.39], [-6.91, 6.33, 37.4], [-3.15, 6.36, 37.35], [-1.43, 0.0, 36.94], [-2.15, 2.78, 36.82], [-0.43, 2.98, 36.41], [-4.24, 3.01, 36.36], [-4.15, 1.12, 36.36], [-3.5, 4.89, 36.09], [-6.47, 6.02, 35.67], [-5.92, 3.47, 35.53], [-0.87, 4.37, 34.9], [-0.33, 1.81, 34.77], [-3.3, 2.94, 34.34], [-2.64, 0.16, 34.07], [-2.55, 4.83, 34.08], [-6.36, 4.86, 34.02], [-4.64, 5.06, 33.61], [-5.36, 1.28, 33.5], [-3.64, 1.48, 33.08], [-7.45, 1.51, 33.04], [-7.36, 6.18, 33.04], [-6.71, 3.39, 32.76], [-2.11, 4.52, 32.34], [-1.56, 1.97, 32.2], [-4.08, 2.86, 31.58], [-3.54, 0.31, 31.44], [-6.51, 1.44, 31.02], [-5.86, 5.23, 30.7], [-5.77, 3.34, 30.76], [-1.99, 3.33, 30.71], [-0.29, 3.57, 30.27], [-0.96, 6.31, 30.19], [-6.84, 0.01, 29.72], [-3.11, 6.52, 29.73], [-3.02, 4.63, 29.73], [-2.29, 1.87, 29.38], [-5.37, 3.03, 29.02], [-4.73, 0.45, 28.87], [-7.33, 1.39, 28.15], [-6.62, 5.41, 28.02], [-2.07, 6.35, 27.9], [-1.44, 3.65, 27.02], [-1.52, 1.81, 27.37], [-5.26, 1.91, 27.34], [-3.48, 2.06, 27.09], [-3.79, 5.09, 26.13], [-2.0, 5.39, 26.3], [-6.0, 5.25, 26.32], [-5.81, 3.32, 26.26], [-5.64, 0.58, 26.01], [-1.54, 0.83, 25.76], [-0.08, 5.15, 25.48]], "relaxed_positions_A": [[-1.89, 1.1, 6.66], [-3.79, 2.19, 7.72], [-3.78, 0.0, 8.29], [-3.79, 2.19, 9.98], [-5.68, 3.28, 10.54], [-1.89, 1.09, 11.6], [-1.89, 3.28, 12.95], [-1.89, 1.09, 14.0], [-3.79, 2.19, 14.56], [-1.89, 1.09, 16.27], [-3.79, 2.19, 16.83], [-3.79, 0.0, 17.88], [-3.79, 2.17, 19.24], [-5.69, 3.27, 20.26], [-1.88, 1.11, 20.88], [-1.88, 3.3, 22.54], [-1.88, 1.15, 23.18], [-3.79, 2.23, 24.11], [-3.78, 4.38, 6.66], [-5.68, 5.46, 7.72], [-5.68, 3.28, 8.29], [-5.68, 5.47, 9.98], [-0.0, 0.0, 10.54], [-3.79, 4.37, 11.6], [-3.79, 6.56, 12.95], [-3.79, 4.37, 14.0], [-5.68, 5.46, 14.56], [-3.79, 4.37, 16.27], [-5.68, 5.46, 16.83], [-5.68, 3.28, 17.88], [-5.68, 5.47, 19.25], [-0.01, 6.55, 20.32], [-3.79, 4.36, 20.81], [-3.79, 0.0, 22.56], [-3.81, 4.32, 23.02], [-5.57, 5.33, 24.14], [-5.68, 1.1, 6.66], [-7.57, 2.19, 7.72], [-7.57, 0.0, 8.29], [-7.57, 2.19, 9.98], [-1.89, 3.28, 10.54], [-5.68, 1.09, 11.6], [-5.68, 3.28, 12.95], [-5.68, 1.09, 14.0], [-7.57, 2.19, 14.56], [-5.68, 1.09, 16.27], [-7.57, 2.19, 16.83], [-7.57, 0.0, 17.88], [-7.57, 2.18, 19.24], [-1.88, 3.27, 20.27], [-5.69, 1.08, 20.88], [-5.69, 3.27, 22.5], [-5.68, 1.12, 23.16], [-7.54, 2.25, 24.09], [-7.57, 4.38, 6.66], [-1.89, 5.46, 7.72], [-1.89, 3.28, 8.29], [-1.89, 5.47, 9.98], [-3.79, 0.0, 10.54], [-7.57, 4.37, 11.6], [0.0, 6.56, 12.95], [-7.57, 4.37, 14.0], [-1.89, 5.46, 14.56], [0.0, 4.37, 16.27], [-1.89, 5.46, 16.83], [-1.89, 3.28, 17.88], [-1.89, 5.48, 19.25], [-3.78, 0.01, 20.31], [-0.0, 4.37, 20.83], [-0.01, 6.53, 22.62], [-7.56, 4.34, 23.11], [-2.12, 5.39, 24.21], [-6.7, 2.65, 45.18], [-5.48, 0.42, 44.59], [-1.29, 0.84, 44.33], [-1.09, 4.49, 44.2], [-0.64, 2.63, 44.15], [-4.94, 2.4, 44.16], [-3.36, 2.68, 44.84], [-3.34, 5.77, 43.37], [-1.59, 5.95, 43.11], [-5.31, 6.01, 43.05], [-5.43, 4.17, 43.42], [-4.61, 1.47, 42.56], [0.01, 2.47, 42.48], [-7.08, 6.44, 42.25], [-2.02, 0.86, 41.58], [-1.45, 4.82, 41.43], [-4.48, 5.98, 41.02], [-3.76, 3.22, 40.7], [-3.66, 1.33, 40.72], [-7.5, 1.25, 40.72], [-5.82, 1.53, 40.26], [-6.5, 4.29, 40.16], [-4.79, 4.52, 39.73], [-1.02, 4.5, 39.7], [-0.92, 2.61, 39.78], [-0.27, 6.41, 39.41], [-3.25, 0.98, 38.99], [-2.69, 4.99, 38.85], [-5.22, 5.88, 38.23], [-4.68, 3.33, 38.09], [-0.07, 4.46, 37.67], [-6.99, 1.67, 37.39], [-6.9, 6.34, 37.4], [-3.14, 6.37, 37.35], [-1.42, 0.01, 36.94], [-2.14, 2.79, 36.82], [-0.42, 2.99, 36.41], [-4.23, 3.02, 36.36], [-4.14, 1.13, 36.36], [-3.48, 4.9, 36.09], [-6.46, 6.03, 35.67], [-5.91, 3.48, 35.53], [-0.86, 4.37, 34.9], [-0.31, 1.82, 34.77], [-3.29, 2.95, 34.34], [-2.63, 0.16, 34.07], [-2.54, 4.83, 34.07], [-6.35, 4.87, 34.02], [-4.63, 5.06, 33.61], [-5.35, 1.28, 33.49], [-3.63, 1.48, 33.08], [-7.44, 1.51, 33.04], [-7.35, 6.18, 33.04], [-6.69, 3.4, 32.76], [-2.1, 4.52, 32.34], [-1.54, 1.97, 32.2], [-4.07, 2.87, 31.58], [-3.53, 0.31, 31.44], [-6.5, 1.44, 31.02], [-5.85, 5.24, 30.7], [-5.75, 3.35, 30.75], [-1.99, 3.33, 30.7], [-0.28, 3.59, 30.29], [-0.95, 6.3, 30.17], [-6.84, 0.01, 29.71], [-3.1, 6.53, 29.72], [-3.02, 4.63, 29.72], [-2.28, 1.87, 29.39], [-5.36, 3.04, 29.01], [-4.73, 0.46, 28.87], [-7.32, 1.4, 28.16], [-6.63, 5.41, 28.02], [-2.08, 6.37, 27.89], [-1.44, 3.66, 27.02], [-1.51, 1.81, 27.37], [-5.26, 1.91, 27.33], [-3.48, 2.04, 27.09], [-3.8, 5.09, 26.15], [-2.01, 5.39, 26.3], [-6.01, 5.24, 26.31], [-5.82, 3.3, 26.25], [-5.65, 0.57, 26.01], [-1.51, 0.85, 25.76], [-0.09, 5.14, 25.46]], "largest_force_eV_per_A": 0.056}, "notes_on_the_results": {"warnings": ["Alone, the slab of Nb₂O₅ has rearranged, moving an atom of O by 1.5 Å. Its bare levels are that slab's, and the work is measured against it."]}, "run_times": ["structure search with the learned potential PET-MAD and D3 (156 atoms): 302 s on 16 vCPUs (Intel Xeon).", "r²SCAN+rVV10 potentials and edges of a bulk crystal in our DFT code, 2 runs (6 to 14 atoms): 8 to 11 s each on 16 vCPUs (AMD EPYC, Intel Xeon).", "HSE06 band edges of a bulk crystal in our DFT code, 2 runs (6 to 14 atoms): 9 to 19 s each on 16 vCPUs (AMD EPYC, Intel Xeon).", "r²SCAN+rVV10 relaxation of a slab in our DFT code, 3 runs (72 to 156 atoms): 38 to 421 s each on 16 vCPUs (AMD EPYC, Intel Xeon).", "r²SCAN+rVV10 single point of a slab in our DFT code, 3 runs (72 to 156 atoms): 17 to 145 s each on 16 vCPUs (AMD EPYC)."]}